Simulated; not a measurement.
{"property": "binding of a point defect to a dislocation", "host": "Nb", "host_structure": "bcc", "dislocation": "1/2⟨111⟩ screw dislocation", "burgers_vector": "1/2⟨111⟩, 2.83 Å long", "line": "⟨111⟩", "defect": "Ga in place of Nb", "series": ["Substitutes for Nb, and its vacancy, at the 1/2⟨111⟩ screw dislocation in Nb, by defect", "Ga in place of Nb at the dislocations of Nb, by dislocation", "Substitutional Ga at the 1/2⟨111⟩ screw dislocation in bcc elements, by host"], "definition": "The defect's energy in the perfect crystal less that at its best place found at the core, each over the same cell without it, so that a positive value means attraction. The defect is defined by the atoms added and removed, and may take any shape.", "cell": "A periodic cell of 405 atoms, 8.5 Å long along the line, has two straight dislocations of opposite sign. Each lies 20 Å from the nearest other, and the cell was strained to cancel its mean normal stresses across the line, which leaves shear stresses of up to 0.1 GPa. One dislocation takes the defect.", "method": "Plane-wave PAW DFT in our DFT code, at 0 K, with no vibrations or spin–orbit coupling. Every run has a cutoff of 330 eV (the middle of its fade, and below the program's default for many elements) and Gaussian smearing of 0.25 eV. PBEsol relaxed the structures, at its own lattice. The values in r²SCAN and RPBE are single points on those, scaled to each one's own volume. Each supercell's energy follows our DFT code's search for lower electronic states, magnetic ones included. The reference is a perfect supercell of 216 atoms with the same length along the line. Forces are under 0.02 eV/Å, with the atoms over 11 Å across the line from the defect held, on a 1×1×2 k-mesh that is shifted by a quarter step. Half-shifted meshes of 2×2×7 and 3×3×7 in the two cells, run from the same moments with no new search, change PBEsol's binding by +0.07 eV, which is added to each method's value. They also decide between places within 0.08 eV.", "search": "At the core the learned potential PET-MAD made 31 relaxations, from unlike sites and from random leaps. DFT relaxed 4 structures: the lowest of those and some sites picked for their strain or bonding. The perfect crystal was searched likewise, with 1 in DFT.", "known_errors": "This kind of calculation narrowly missed its check against measurements. r²SCAN gave 9 of 13 bindings within a factor of 1.5 (median error 18%), while H in Al, N in Fe, O in Ta and Ag in Al were 36 to 70% too weak. Differences between like cases had 13 of 16 signs right, but a median error of 53%, where 50% was allowed. That covers only the hosts Al, Fe, Ni, Cu, Ag, Ta and W. In a test with embedded-atom potentials, this cell bound a vacancy 1% more strongly in W and 7% more strongly in Fe than a cell over twice as wide. In 5 DFT repeats, a line at least half as long again changed the binding by 0.015 eV (3%) on average. In 11 random cases, a search twice as wide and from another seed changed none by over 0.03 eV (3%). On nine bindings in Al, Cu, Mo and W, eight of them in smaller cells, r²SCAN in VASP differed by 0.012 eV (2%) on average, and by at most 0.035 eV (9%). On 27 in Al, Nb and Ta it differed by 0.029 eV (4%) on average, and most for Fe, whose moments differed too: by 0.12 eV (14%) in Ta, and by 0.23 eV in Nb, where our DFT code found no binding. In 58 tests of r²SCAN, PBEsol and RPBE on small cells, these settings gave forces within 0.5% of those at 600 eV with the default cores.", "binding_energy_eV": {"PBEsol": 0.1, "r²SCAN": 0.12, "RPBE": 0.13}, "agreement": "All find attraction. They span 0.03 eV, or 26% of their mean size.", "by_place": {"about": "PBEsol's binding at each unlike place that it relaxed, on the relaxations' mesh, plus the finer meshes' change of the best place's binding. So the other rows can be 0.1 eV off.", "columns": ["x from the core's middle (Å)", "y", "the clean site's volume (% over the crystal's)", "nearest atoms", "binding (eV)"], "rows": [[-2.7, 1.8, 0.8, "12 Nb at 2.73–3.20 Å", 0.1], [9.7, -9.7, 0.1, "14 Nb at 2.81–3.27 Å", 0.06, "between the dislocations"], [-1.3, -0.6, 2.8, "12 Nb at 2.73–3.40 Å", -0.01], [1.5, 8.8, -0.6, "14 Nb at 2.77–3.33 Å", -0.02]]}, "structures_in_PBEsol": {"about": "Of the main states. Atoms are given in Å from the guest, with z along the line, and at the core y normal to {110}. The crystal's nearest neighbours are 2.83 Å apart. A Löwdin charge depends on its basis, and suits only a comparison of the two places.", "clean_core": {"atoms_unlike_the_crystal's_by_common_neighbour_analysis_in_2.83_ang_of_line": {"other": 3}}, "at_the_core": {"ang_from_the_core's_middle": 3.2, "clean_site's_Voronoi_volume_percent_over_the_crystal's": 0.8, "nearest_atoms": "12 Nb at 2.73–3.20 Å", "ang_off_its_site": 0.15, "host_atoms_that_moved_over_0.3_bonds": 0, "Lowdin_charge_e": -0.8, "moment_added_to_the_cell_muB": 0.0, "atoms": ["Ga 0.00 0.00 0.00", "Nb -2.59 -0.05 -0.85", "Nb -1.19 2.31 0.85", "Nb 0.16 -0.13 2.78", "Nb 0.19 -0.09 -2.78", "Nb 2.78 -0.10 0.35", "Nb 1.45 -2.38 -0.33", "Nb 1.50 2.20 -1.31", "Nb -1.19 -2.38 1.32", "Nb -1.20 -2.34 -1.51", "Nb 1.46 2.19 1.52", "Nb -2.50 -0.06 1.99", "Nb -1.14 2.24 -1.98", "Nb 2.95 -0.10 -2.51", "Nb 1.54 -2.53 2.54"]}, "in_the_perfect_crystal": {"nearest_atoms": "14 Nb at 2.82–3.24 Å", "ang_off_its_site": 0.0, "host_atoms_that_moved_over_0.3_bonds": 0, "Lowdin_charge_e": -0.81, "moment_added_to_the_cell_muB": 0.0, "atoms": ["Ga 0.00 0.00 0.00", "Nb 0.00 0.00 2.82", "Nb 0.00 0.00 -2.82", "Nb 1.34 -2.32 -0.95", "Nb -1.34 2.32 0.95", "Nb 2.68 0.00 0.95", "Nb -2.68 0.00 -0.95", "Nb -1.34 -2.32 0.95", "Nb 1.34 2.32 -0.95", "Nb 2.64 0.00 -1.87", "Nb -2.64 0.00 1.87", "Nb -1.32 -2.29 -1.87", "Nb 1.32 2.29 1.87", "Nb 1.32 -2.29 1.87", "Nb -1.32 2.29 -1.87"]}}, "run_times": ["PBEsol relaxation of the host alone in the dipole's cell, with a search for lower electronic states, in our DFT code (405 atoms): 86 s on one H200.", "a search of a defect's sites and shapes, with the learned potential PET-MAD, 2 runs (216 to 405 atoms): 67 to 77 s each on 16 vCPUs (AMD EPYC).", "PBEsol relaxation of the defect in the dipole's cell, with a search for lower electronic states, in our DFT code, 4 runs (405 atoms): 74 to 79 s each on one H100.", "PBEsol single point of the host alone in the dipole's cell, on a finer mesh, in our DFT code (405 atoms): 27 s on one H200.", "PBEsol single point of the defect in the dipole's cell, on a finer mesh, in our DFT code (405 atoms): 39 s on one H100.", "r²SCAN single point of the defect in the dipole's cell, with a search for lower electronic states, in our DFT code (405 atoms): 126 s on one H100.", "r²SCAN single point of the host alone in the dipole's cell, with a search for lower electronic states, in our DFT code (405 atoms): 124 s on one H100.", "RPBE single point of the defect in the dipole's cell, with a search for lower electronic states, in our DFT code (405 atoms): 72 s on one H100.", "RPBE single point of the host alone in the dipole's cell, with a search for lower electronic states, in our DFT code (405 atoms): 76 s on one H200.", "PBEsol relaxation of the host alone in the perfect supercell, with a search for lower electronic states, in our DFT code (216 atoms): 707 s on 16 vCPUs (AMD EPYC).", "PBEsol relaxation of the defect in the perfect supercell, with a search for lower electronic states, in our DFT code (216 atoms): 27 s on one H100.", "PBEsol single point of the host alone in the perfect supercell, on a finer mesh, in our DFT code (216 atoms): 22 s on one H200.", "PBEsol single point of the defect in the perfect supercell, on a finer mesh, in our DFT code (216 atoms): 36 s on one H100.", "r²SCAN single point of the defect in the perfect supercell, with a search for lower electronic states, in our DFT code (216 atoms): 41 s on one H100.", "r²SCAN single point of the host alone in the perfect supercell, with a search for lower electronic states, in our DFT code (216 atoms): 1,597 s on 16 vCPUs (AMD EPYC).", "RPBE single point of the defect in the perfect supercell, with a search for lower electronic states, in our DFT code (216 atoms): 26 s on one H100.", "RPBE single point of the host alone in the perfect supercell, with a search for lower electronic states, in our DFT code (216 atoms): 891 s on 16 vCPUs (AMD EPYC)."]}